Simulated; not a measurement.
{"formula": "Lu3Y13O24", "space_group": "P1", "property": "Bader charges", "method": {"name": "r²SCAN, with Bader's analysis of the density", "program": "our DFT code", "known_error": "In our tests on over 100 crystals, our DFT code's and VASP's mean charges of an element differed by 0.01 e in the median, and by about 0.3 e at most, in perchlorates, where our DFT code's match a calculation with all the electrons."}, "notes": ["A Bader charge is not an oxidation state: in a salt it's usually smaller, and in an alloy it also counts how the atoms share the space.", "Our own script averages the atoms' charges, and gives any maximum of the density on a bond between two like atoms of a non-metal or metalloid to those atoms.", "The remaining notes are on the crystal's structure and ground state.", "The gap in r²SCAN is typically 20 to 30% too narrow, by our tests."], "values": {"mean_charges_e": {"Lu": 2.19, "Y": 2.21, "O": -1.47}, "mean_basin_volumes_Å3": {"Lu": 12.4, "Y": 12.9, "O": 16.0}}, "structure": {"cell": {"a": 9.138, "b": 9.146, "c": 9.151, "alpha": 109.48, "beta": 109.45, "gamma": 109.39}, "sites": [["Lu", "1a", 0, 0, 0], ["Lu", "1a", 0.2162, 0.7524, 0.9674], ["Lu", "1a", 0.4993, 0.0006, 0.4986], ["Y", "1a", 0.034, 0.7849, 0.2489], ["Y", "1a", 0.2487, 0.0323, 0.7827], ["Y", "1a", 0.2493, 0.5347, 0.2819], ["Y", "1a", 0.2829, 0.25, 0.5318], ["Y", "1a", 0.4667, 0.7191, 0.7503], ["Y", "1a", 0.4977, 0.5006, 1], ["Y", "1a", 0.5308, 0.2813, 0.2499], ["Y", "1a", 0.7158, 0.7511, 0.4684], ["Y", "1a", 0.7488, 0.9673, 0.2167], ["Y", "1a", 0.7504, 0.4681, 0.7186], ["Y", "1a", 0.782, 0.2488, 0.0321], ["Y", "1a", 0.9657, 0.217, 0.7507], ["Y", "1a", 0.9999, 0.5011, 0.5013], ["O", "1a", 0.0143, 0.4729, 0.7453], ["O", "1a", 0.0328, 0.0441, 0.2682], ["O", "1a", 0.043, 0.2684, 0.0329], ["O", "1a", 0.2273, 0.2705, 0.759], ["O", "1a", 0.2287, 0.4592, 0.4893], ["O", "1a", 0.2372, 0.7711, 0.7308], ["O", "1a", 0.2637, 0.9887, 0.5319], ["O", "1a", 0.2674, 0.0299, 0.0428], ["O", "1a", 0.2748, 0.7661, 0.2277], ["O", "1a", 0.457, 0.49, 0.2292], ["O", "1a", 0.4644, 0.7407, 0.0108], ["O", "1a", 0.4899, 0.2258, 0.4579], ["O", "1a", 0.5082, 0.7764, 0.5423], ["O", "1a", 0.5301, 0.2606, 0.9893], ["O", "1a", 0.5421, 0.5119, 0.7725], ["O", "1a", 0.724, 0.2352, 0.7681], ["O", "1a", 0.7319, 0.9669, 0.957], ["O", "1a", 0.7358, 0.0117, 0.4679], ["O", "1a", 0.7612, 0.23, 0.272], ["O", "1a", 0.7702, 0.5421, 0.5111], ["O", "1a", 0.7705, 0.7296, 0.2394], ["O", "1a", 0.9587, 0.733, 0.967], ["O", "1a", 0.966, 0.957, 0.732], ["O", "1a", 0.9886, 0.5326, 0.2598]], "relaxed_in": "r²SCAN", "starting_structure": "a guess, made by putting other elements into another crystal's structure, and relaxing or resizing it with learned potentials"}, "ground_state": {"method": "r²SCAN", "program": "our DFT code", "energy_above_hull_meV_per_atom": 2, "magnetic_order": "none"}, "run_times": {"this_property": ["Our DFT code, r²SCAN single point with Bader charges (40 atoms, 4×4×4 k-mesh): 68 s on 16 vCPUs (AMD EPYC)."]}}